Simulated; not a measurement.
{"material": "Pm-3m SrMnO₃(100) on I4₁/amd TiO₂(112)", "family": "junctions of semiconductors and insulators", "design": {"substrate": "TiO2 I4_1/amd", "film": "SrMnO3", "fit": 1}, "method": "One abrupt interface between two stoichiometric slabs in vacuum, at 0 K, with the film strained to the substrate. Indices are on the axes of each space group's standard setting. Each crystal was relaxed beforehand in r²SCAN+rVV10 in VASP. The learned potential PET-MAD ranked its faces and endings, and with D3 chose the arrangement, and but for magnetic metals and some other magnets set the film's thinning and inner displacements and each slab's far face, which DFT holds as they are. r²SCAN+rVV10 in our DFT code (PAW, 480 eV, dipole correction) relaxed up to 6 Å on each side of the interface, and the same atoms of each slab alone, for up to three pairs of endings. The values are those of the pair with the highest work of separation less the cost of its two cuts, which is the potential's less what the bare slabs gain in DFT. Band edges are those of the unstrained bulk crystals in HSE06, plus any spin–orbit shift from r²SCAN in VASP, lined up by the atoms' potentials in each slab's middle, and followed to the interface along any field there.", "check_against_measurements": {"summary": "The valence offsets were compared with published measurements on 103 pairs, whatever face was measured, and the conduction offsets on 40, many of them derived from measured gaps. They were 0.91 and 0.93 eV off (root mean square). Half of the valence offsets were within 0.38 eV, but 19 missed by over 1 eV, and the worst by 3.9 eV. Sorted afterwards, those with a face that is said to be made neutral by a partly filled plane, or with a warning of a field, did no better than predicting no change, and those with a gap of over 6 eV were about 1.2 eV off. The work and the dipole are unchecked. About a fifth of the library was added after this comparison: most of its magnets, ordered alloys and semimetals, every crystal of over 24 atoms, and those with Pr, Nd or a noble gas.", "properties": {"valence offset": {"bar": "missed, with a mean error in a change of 0.92 eV, against a bar of 0.35 and 1.76 for predicting no change", "least_change_taken_as_resolved": "0.95 eV"}, "conduction offset": {"bar": "missed, with a mean error in a change of 0.70 eV, against a bar of 0.35 and 1.42 for predicting no change", "least_change_taken_as_resolved": "0.95 eV"}}}, "known_limit": "Our DFT code often warns that a k-mesh, which is shifted off Γ, lacks the crystal's symmetry. For 107 bulk crystals with that warning, the HSE06 gaps were within 0.1 eV of VASP's. Its effect on the slabs is untested.", "warnings": ["HSE06 can miss a magnet's gap by over 1 eV. It makes those of iron(III)'s and chromium(III)'s oxides too wide, and those of manganese(II)'s compounds too narrow.", "Nothing tests how far the two crystals would react in time, or whether this interface could be grown. Other faces, endings or oxygen contents can give very different values."], "caution": "Some of these results are doubtful; see the notes after them.", "substrate": {"formula": "TiO2", "space_group": "I4_1/amd", "lattice_lengths_A": [3.785, 3.785, 9.516], "face": "(112)", "cells_in_the_ending": 1, "outer_planes_before_relaxing": "O₂, Ti₂ at 1.0 Å, O₂ at 1.9 Å, O₂ at 2.3 Å", "on_the_relaxed_bare_face": "each element's outermost atom lies at a depth of 0.0 Å for O and 1.0 Å for Ti", "hse06_gap_eV": 3.59, "r2scan_rvv10_gap_without_spin_orbit_coupling_eV": 2.48, "spin_orbit_coupling_included": false, "bare_ionisation_energy_eV": 8.77, "bare_electron_affinity_eV": 5.18}, "film": {"formula": "SrMnO3", "space_group": "Pm-3m", "lattice_lengths_A": [3.789, 3.789, 3.789], "face": "(100)", "cells_in_the_ending": 1, "outer_planes_before_relaxing": "Mn₂O₄, Sr₂O₂ at 1.9 Å", "on_the_relaxed_bare_face": "each element's outermost atom lies at a depth of 0.0 Å for O, 0.1 Å for Mn and 1.8 Å for Sr", "space_group_note": "The group is that without the spins. The cell was relaxed in a magnetic order of lower symmetry.", "note": "The lattice lengths are the unstrained crystal's, and the bare levels the strained film's.", "hse06_gap_eV": 1.95, "r2scan_rvv10_gap_without_spin_orbit_coupling_eV": 0.97, "spin_orbit_coupling_included": false, "bare_ionisation_energy_eV": 7.89, "bare_electron_affinity_eV": 5.94}, "fit": "1 cell of SrMnO₃(100) on 1 of TiO₂(112), with [01-1] along [1-10], in 29.2 Å² and 108 atoms; the film is strained by +1.9% and −0.1% in the plane and −0.4% along its normal", "values": {"valence_offset_eV": 0.63, "conduction_offset_eV": -1.02, "work_of_separation_J_per_m2": 2.02, "shortest_distance_across_A": 1.8, "interface_dipole_eV": -0.25, "alignment": "straddling (type I), with the lower conduction edge in SrMnO₃ and the higher valence edge in SrMnO₃"}, "standard_errors": {}, "definitions": {"valence_offset_eV": "The film's valence edge less the substrate's.", "conduction_offset_eV": "The film's conduction edge less the substrate's.", "work_of_separation_J_per_m2": "The energy to part the interface into two relaxed slabs, with the film still strained.", "shortest_distance_across_A": "The shortest distance between an atom of the substrate and one of the film.", "interface_dipole_eV": "How far joining raises the film's levels against the substrate's, from where a common vacuum level puts them."}, "search": ["the learned potential PET-MAD, with D3's dispersion, relaxed 32 placings of 2 pairs of endings, and has a work of separation of 1.92 J/m² for this one", "TiO₂ ends, before relaxing and in one cell of its face, in O₂, Ti₂ at 1.0 Å, O₂ at 1.9 Å, O₂ at 2.3 Å", "SrMnO₃ ends, before relaxing and in one cell of its face, in Mn₂O₄, Sr₂O₂ at 1.9 Å", "the potential has no spin, and was given Ge in place of Mn"], "other_endings": ["in the same DFT with SrMnO₃ ending in Sr₂O₂, Mn₂O₄ at 1.9 Å, which ranks 1.57 J/m² behind: valence offset +2.88 eV, conduction offset +1.24 eV, dipole −1.75 eV and work of separation 0.78 J/m², with a bare ionisation energy of 4.13 eV for SrMnO₃ and Sr–O nearest across (its joined cell's furthest atom, of Ti, moved 0.17 Å; less sure, for a field in a slab, charge in r²SCAN's own bands and states deep in a bare slab's gap)"], "bonding": "shortest distance across 1.80 Å (Mn–O, the film's atom first); contacts within 1.17 times their covalent radii and 0.7 Å of both atoms' shortest: Mn–O 6.8 per nm² at 1.80 Å, O–Ti 6.8 per nm² at 1.98 Å", "magnetism": ["bulk SrMnO₃ is antiferromagnetic, with 2.7 µB on Mn, which came lowest from 4 collinear starts in VASP's r²SCAN before it was relaxed, by 11 meV for each magnetic atom; longer and non-collinear orders weren't tried, and the real crystal's may differ", "in our DFT code's spheres, which differ from VASP's, its magnetic atoms nearest the interface have 2.3 µB on Mn, against 2.2 µB on Mn at the bare face; inside the slab they have 2.4 µB on Mn", "SrMnO₃'s cells are counted as magnetic ones, and its slab's moments needn't cancel", "SrMnO₃'s edges leave out spin–orbit coupling", "with spins started as in the bulk, the joined cell has 0.0 µB, and its parts 0.0"], "moments_of_the_structures_atoms_bohr_magnetons": [0.0, 0.0, -0.0, -0.0, 0.0, 0.0, 0.0, 0.0, -0.0, -0.0, 0.0, 0.0, 0.0, 0.0, -0.0, -0.0, 0.0, 0.0, 0.0, 0.0, -0.0, -0.0, 0.0, 0.0, 0.0, 0.0, 0.0, -0.0, 0.0, -0.0, -0.0, 0.0, -0.0, 0.0, -0.0, 0.0, -0.0, 0.0, -0.0, 0.0, -0.0, 0.0, 0.0, -0.0, 0.0, -0.0, -0.02, 0.02, 0.0, 0.03, -0.0, -0.03, 2.39, -0.0, -0.0, -2.39, 0.0, 0.0, 0.0, -0.01, -0.0, 0.01, 2.39, -0.0, 0.0, -2.39, 0.0, -0.0, 0.0, -0.0, -0.0, 0.0, 2.39, 0.0, 0.0, -2.39, -0.0, -0.0, 0.0, 0.0, -0.0, -0.0, 2.39, 0.0, 0.0, -2.39, -0.0, -0.0, 0.0, 0.0, -0.0, -0.0, 2.37, -0.0, -0.0, -2.37, 0.0, 0.0, 0.0, 0.01, -0.0, -0.01, 2.33, -0.01, -0.01, -2.33, 0.01, 0.01], "structure": {"cell_A": [[5.353, 0.0, 0.0], [0.0, 5.459, 0.0], [0.0, 0.0, 53.76]], "symbols": "O O Ti Ti O O O O Ti Ti O O O O Ti Ti O O O O Ti Ti O O O O Ti Ti O O O O Ti Ti O O O O Ti Ti O O O O Ti Ti O O Sr O Sr O Mn O O Mn O O Sr O Sr O Mn O O Mn O O Sr O Sr O Mn O O Mn O O Sr O Sr O Mn O O Mn O O Sr O Sr O Mn O O Mn O O Sr O Sr O Mn O O Mn O O", "substrate_atoms": 48, "positions_from_the_learned_potential_A": [[4.09, 4.95, 6.78], [5.28, 2.22, 6.77], [4.23, 1.0, 7.76], [5.14, 3.73, 7.76], [0.07, 0.15, 8.76], [3.95, 2.88, 8.76], [1.33, 3.52, 9.02], [2.68, 0.79, 9.02], [1.42, 5.18, 10.04], [2.59, 2.45, 10.04], [2.69, 4.19, 11.01], [1.33, 1.46, 11.01], [3.99, 2.12, 11.39], [0.02, 4.85, 11.39], [4.01, 3.83, 12.36], [5.35, 1.1, 12.36], [5.35, 2.83, 13.33], [4.01, 0.1, 13.33], [1.34, 0.79, 13.72], [2.68, 3.52, 13.72], [1.34, 2.52, 14.69], [2.68, 5.25, 14.69], [2.68, 1.52, 15.66], [1.34, 4.25, 15.66], [4.01, 4.94, 16.05], [5.35, 2.21, 16.05], [4.01, 1.21, 17.02], [5.35, 3.94, 17.02], [5.35, 0.21, 17.99], [4.01, 2.94, 17.99], [1.34, 3.62, 18.38], [2.68, 0.9, 18.38], [1.34, 5.35, 19.35], [2.68, 2.62, 19.35], [2.68, 4.34, 20.33], [1.33, 1.61, 20.33], [3.99, 2.28, 20.7], [0.03, 5.01, 20.7], [4.1, 4.07, 21.67], [5.27, 1.34, 21.67], [0.0, 3.0, 22.6], [4.01, 0.27, 22.6], [1.3, 1.1, 23.1], [2.72, 3.83, 23.1], [1.52, 2.82, 24.0], [2.49, 0.1, 24.0], [3.26, 1.78, 24.44], [0.75, 4.51, 24.44], [3.34, 4.61, 46.84], [3.34, 1.88, 46.99], [0.67, 1.88, 46.84], [0.67, 4.61, 46.98], [3.34, 1.88, 45.12], [2.01, 0.51, 45.09], [4.68, 0.51, 45.09], [0.67, 4.61, 45.12], [4.68, 3.25, 45.08], [2.0, 3.24, 45.08], [0.66, 1.88, 43.19], [0.67, 4.61, 43.21], [3.34, 4.61, 43.19], [3.34, 1.88, 43.21], [0.67, 4.61, 41.32], [4.68, 3.25, 41.32], [2.0, 3.25, 41.32], [3.34, 1.88, 41.32], [2.0, 0.52, 41.32], [4.68, 0.52, 41.32], [3.34, 4.61, 39.43], [3.34, 1.88, 39.43], [0.67, 1.88, 39.43], [0.67, 4.61, 39.43], [3.34, 1.88, 37.54], [2.0, 0.52, 37.54], [4.68, 0.52, 37.54], [0.67, 4.61, 37.54], [4.68, 3.25, 37.54], [2.0, 3.25, 37.54], [0.67, 1.88, 35.66], [0.67, 4.61, 35.66], [3.34, 4.61, 35.66], [3.34, 1.88, 35.66], [0.67, 4.61, 33.77], [4.68, 3.25, 33.77], [2.0, 3.25, 33.77], [3.34, 1.88, 33.77], [2.0, 0.52, 33.77], [4.68, 0.52, 33.77], [3.34, 4.61, 31.88], [3.34, 1.88, 31.88], [0.67, 1.88, 31.88], [0.67, 4.61, 31.88], [3.33, 1.88, 30.0], [2.0, 0.52, 30.04], [4.68, 0.51, 29.95], [0.68, 4.61, 30.0], [4.69, 3.24, 29.95], [2.01, 3.25, 30.04], [0.66, 1.91, 28.11], [0.82, 4.59, 28.09], [3.34, 4.64, 28.11], [3.19, 1.85, 28.09], [0.56, 4.61, 26.23], [4.55, 3.35, 26.38], [1.8, 2.93, 25.99], [3.45, 1.88, 26.23], [2.21, 0.2, 25.99], [4.82, 0.62, 26.38]], "relaxed_positions_A": [[4.09, 4.95, 6.78], [5.28, 2.22, 6.77], [4.23, 1.0, 7.76], [5.14, 3.73, 7.76], [0.07, 0.15, 8.76], [3.95, 2.88, 8.76], [1.33, 3.52, 9.02], [2.68, 0.79, 9.02], [1.42, 5.18, 10.04], [2.59, 2.45, 10.04], [2.69, 4.19, 11.01], [1.33, 1.46, 11.01], [3.99, 2.12, 11.39], [0.02, 4.85, 11.39], [4.01, 3.83, 12.36], [5.35, 1.1, 12.36], [5.35, 2.83, 13.33], [4.01, 0.1, 13.33], [1.34, 0.79, 13.72], [2.68, 3.52, 13.72], [1.34, 2.52, 14.69], [2.68, 5.25, 14.69], [2.68, 1.52, 15.66], [1.34, 4.25, 15.66], [4.01, 4.94, 16.05], [5.35, 2.21, 16.05], [4.01, 1.21, 17.02], [5.35, 3.94, 17.02], [5.35, 0.21, 17.99], [4.01, 2.94, 17.99], [1.34, 3.62, 18.38], [2.68, 0.9, 18.38], [1.34, 5.35, 19.35], [2.68, 2.62, 19.35], [2.68, 4.34, 20.33], [1.33, 1.61, 20.33], [3.99, 2.29, 20.71], [0.02, 5.02, 20.71], [4.08, 4.09, 21.67], [5.29, 1.36, 21.67], [-0.02, 3.01, 22.63], [4.03, 0.28, 22.63], [1.32, 1.11, 23.1], [2.7, 3.84, 23.1], [1.5, 2.84, 24.01], [2.51, 0.11, 24.01], [3.27, 1.81, 24.43], [0.74, 4.54, 24.43], [3.35, 4.6, 46.82], [3.34, 1.87, 46.97], [0.67, 1.87, 46.82], [0.67, 4.59, 46.97], [3.34, 1.87, 45.11], [2.01, 0.5, 45.07], [4.68, 0.5, 45.07], [0.67, 4.6, 45.11], [4.68, 3.23, 45.07], [2.0, 3.23, 45.07], [0.67, 1.87, 43.17], [0.67, 4.6, 43.19], [3.34, 4.6, 43.17], [3.34, 1.87, 43.19], [0.67, 4.6, 41.3], [4.68, 3.23, 41.3], [2.01, 3.23, 41.3], [3.34, 1.87, 41.3], [2.01, 0.5, 41.3], [4.68, 0.5, 41.3], [3.34, 4.6, 39.41], [3.34, 1.87, 39.41], [0.67, 1.87, 39.41], [0.67, 4.6, 39.41], [3.34, 1.87, 37.53], [2.01, 0.5, 37.53], [4.68, 0.5, 37.53], [0.67, 4.6, 37.53], [4.68, 3.23, 37.53], [2.01, 3.23, 37.53], [0.67, 1.87, 35.64], [0.67, 4.6, 35.64], [3.34, 4.6, 35.64], [3.34, 1.87, 35.64], [0.67, 4.6, 33.75], [4.68, 3.23, 33.75], [2.01, 3.23, 33.75], [3.34, 1.87, 33.75], [2.01, 0.5, 33.75], [4.68, 0.5, 33.75], [3.34, 4.6, 31.87], [3.34, 1.87, 31.87], [0.67, 1.87, 31.87], [0.67, 4.6, 31.87], [3.33, 1.87, 29.98], [1.99, 0.51, 30.03], [4.68, 0.49, 29.94], [0.68, 4.6, 29.98], [4.69, 3.22, 29.94], [2.02, 3.24, 30.03], [0.66, 1.89, 28.13], [0.8, 4.58, 28.11], [3.35, 4.62, 28.13], [3.22, 1.85, 28.11], [0.58, 4.57, 26.22], [4.52, 3.34, 26.35], [1.75, 2.92, 25.97], [3.44, 1.84, 26.22], [2.26, 0.19, 25.97], [4.84, 0.61, 26.35]], "largest_force_eV_per_A": 0.057}, "notes_on_the_results": {"warnings": ["Alone, the slab of SrMnO₃ has states deep in its gap, as a face that isn't fully reconstructed does. Its bare levels, the dipole and the work may therefore be far from a real surface's, and so may the line-up where the crystals hardly bond."]}, "run_times": ["structure search with the learned potential PET-MAD and D3 (108 atoms): 299 s on 16 vCPUs (Intel Xeon).", "r²SCAN+rVV10 potentials and edges of a bulk crystal in our DFT code, 2 runs (6 to 10 atoms): 7 to 9 s each on 16 vCPUs (AMD EPYC, Intel Xeon).", "HSE06 band edges of a bulk crystal in our DFT code, 2 runs (6 to 10 atoms): 8 to 10 s each on 16 vCPUs (AMD EPYC).", "r²SCAN+rVV10 relaxation of a slab in our DFT code, 4 runs (48 to 108 atoms): 39 to 760 s each on 16 vCPUs (AMD EPYC).", "r²SCAN+rVV10 single point of a slab in our DFT code, 5 runs (48 to 108 atoms): 13 to 251 s each on 16 vCPUs (AMD EPYC).", "r²SCAN+rVV10 relaxation of a slab in our DFT code (60 atoms): 2,858 s on 16 vCPUs (Intel Xeon)."]}